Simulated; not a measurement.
{"formula": "La2O2(CN2)", "space_group": "P6_3/mmc", "property": "infrared spectrum", "method": {"name": "r²SCAN, from the harmonic vibrations at Γ and the Born charges", "program": "dft", "known_error": "In our tests of r²SCAN on 200 measured infrared and Raman lines of 41 crystals, half of the frequencies were within 1.6% and nine in ten within 7%, soft ones worst, but no intensity was compared with a measurement."}, "notes": ["By symmetry, the optical modes are 3A1g + 3E1g + 4E2g, seen in Raman spectra alone; 3A2u + 3E1u, seen in infrared spectra alone; and 4B1g + 3B2u + 3E2u, seen in neither.", "Only a few kinds of bond are examined in naming a mode's motion, so it may also stretch others.", "The lines are at their harmonic, transverse frequencies. Stability away from Γ wasn't calculated. Intensities are areas, averaged over directions and for a mole of the formula as it's written. A relative one has the largest as 100, and is null where symmetry forbids the line. Brackets give the direction of the field that is absorbed. Only the main shares of the kinetic energy are given.", "The remaining notes are on the crystal's structure and ground state.", "The gap in r²SCAN is typically 20 to 30% too narrow, by our tests."], "caution": "Some of these results are doubtful; see the notes after them.", "values": {"infrared_active_lines": 6, "strongest_line_cm-1": 2093, "its_intensity_km_per_mol": 4342, "total_intensity_km_per_mol": 8716, "highest_polar_longitudinal_frequency_cm-1": 2189, "lines": [{"frequency_cm-1": 11, "symmetry": "E2u", "relative_intensity": null, "raman_active": false, "kinetic_energy": "La 81%"}, {"frequency_cm-1": 87, "symmetry": "E2g", "relative_intensity": null, "raman_active": true, "kinetic_energy": "La 86%"}, {"frequency_cm-1": 89, "symmetry": "E1g", "relative_intensity": null, "raman_active": true, "kinetic_energy": "La 89%"}, {"frequency_cm-1": 96, "symmetry": "B2u", "relative_intensity": null, "raman_active": false, "kinetic_energy": "La 89%"}, {"frequency_cm-1": 146, "symmetry": "B1g", "relative_intensity": null, "raman_active": false, "kinetic_energy": "La 71%, N 18%"}, {"frequency_cm-1": 185, "symmetry": "E2g", "relative_intensity": null, "raman_active": true, "kinetic_energy": "N 58%, C 27%", "motion": "shifts CN₂ groups"}, {"frequency_cm-1": 187, "symmetry": "E1u (⊥ c)", "relative_intensity": 20, "raman_active": false, "kinetic_energy": "N 57%, C 27%", "motion": "shifts CN₂ groups"}, {"frequency_cm-1": 197, "symmetry": "A1g", "relative_intensity": null, "raman_active": true, "kinetic_energy": "La 97%"}, {"frequency_cm-1": 201, "symmetry": "E1g", "relative_intensity": null, "raman_active": true, "kinetic_energy": "N 88%", "motion": "turns CN₂ groups"}, {"frequency_cm-1": 202, "symmetry": "E2u", "relative_intensity": null, "raman_active": false, "kinetic_energy": "N 85%", "motion": "turns CN₂ groups"}, {"frequency_cm-1": 213, "symmetry": "A2u (∥ c)", "relative_intensity": 15, "raman_active": false, "kinetic_energy": "N 58%, C 22%, La 16%", "motion": "shifts CN₂ groups"}, {"frequency_cm-1": 291, "symmetry": "B1g", "relative_intensity": null, "raman_active": false, "kinetic_energy": "N 50%, La 26%, C 23%", "motion": "shifts CN₂ groups"}, {"frequency_cm-1": 319, "symmetry": "E1u (⊥ c)", "relative_intensity": 41, "raman_active": false, "kinetic_energy": "O 90%", "motion": "stretches La–O"}, {"frequency_cm-1": 320, "symmetry": "E2u", "relative_intensity": null, "raman_active": false, "kinetic_energy": "O 89%", "motion": "stretches La–O"}, {"frequency_cm-1": 374, "symmetry": "E2g", "relative_intensity": null, "raman_active": true, "kinetic_energy": "O 97%", "motion": "stretches La–O"}, {"frequency_cm-1": 374, "symmetry": "E1g", "relative_intensity": null, "raman_active": true, "kinetic_energy": "O 96%", "motion": "stretches La–O"}, {"frequency_cm-1": 393, "symmetry": "B1g", "relative_intensity": null, "raman_active": false, "kinetic_energy": "O 97%", "motion": "stretches La–O"}, {"frequency_cm-1": 393, "symmetry": "A1g", "relative_intensity": null, "raman_active": true, "kinetic_energy": "O 97%", "motion": "stretches La–O"}, {"frequency_cm-1": 420, "symmetry": "A2u (∥ c)", "relative_intensity": 23, "raman_active": false, "kinetic_energy": "O 87%", "motion": "stretches La–O"}, {"frequency_cm-1": 532, "symmetry": "B2u", "relative_intensity": null, "raman_active": false, "kinetic_energy": "O 89%", "motion": "stretches La–O"}, {"frequency_cm-1": 650, "symmetry": "E2g", "relative_intensity": null, "raman_active": true, "kinetic_energy": "C 68%, N 32%", "motion": "bends CN₂ groups"}, {"frequency_cm-1": 650, "symmetry": "E1u (⊥ c)", "relative_intensity": 2, "raman_active": false, "kinetic_energy": "C 68%, N 32%", "motion": "bends CN₂ groups"}, {"frequency_cm-1": 1309, "symmetry": "B2u", "relative_intensity": null, "raman_active": false, "kinetic_energy": "N 100%", "motion": "stretches C–N symmetrically"}, {"frequency_cm-1": 1309, "symmetry": "A1g", "relative_intensity": null, "raman_active": true, "kinetic_energy": "N 100%", "motion": "stretches C–N symmetrically"}, {"frequency_cm-1": 2093, "symmetry": "A2u (∥ c)", "relative_intensity": 100, "raman_active": false, "kinetic_energy": "C 70%, N 29%", "motion": "stretches C–N antisymmetrically"}, {"frequency_cm-1": 2189, "symmetry": "B1g", "relative_intensity": null, "raman_active": false, "kinetic_energy": "C 69%, N 31%", "motion": "stretches C–N antisymmetrically"}]}, "structure": {"cell": {"a": 3.997, "c": 16.827}, "sites": [["La", "4f", "1/3", "2/3", 0.0913], ["C", "2b", 0, 0, 0.25], ["O", "4f", "1/3", "2/3", 0.5517], ["N", "4e", 0, 0, 0.177]], "relaxed_in": "r²SCAN", "starting_structure": "a guess, made by putting other elements into another crystal's structure, and relaxing or resizing it with learned potentials"}, "ground_state": {"method": "r²SCAN", "program": "dft", "energy_above_hull_meV_per_atom": 0, "magnetic_order": "none"}, "notes_on_the_results": {"notes": ["The Born charges, as means over directions and each element's atoms, are 4.12 for La, 1.65 for C, −2.76 for O and −2.18 for N. A line's dipole needn't follow from the mean Born charges, since their principal values run from −0.26 to 5.47 for C and from −4.12 to −1.22 for N.", "The lowest vibration at Γ, at 11 cm⁻¹, is too near zero to tell whether the crystal would distort."]}, "run_times": {"this_property": ["r²SCAN DFPT Γ-point phonons, permittivity and Born charges with their ground state (14 atoms, 72 k-points, further k-points of its own for the field's response): 27 s on 16 vCPUs (Intel Xeon)."]}}